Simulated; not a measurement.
{"formula": "Ta2PtS7", "space_group": "C2/m", "property": "orbital make-up of the electronic states", "method": {"name": "r²SCAN+rVV10, with Löwdin's projections of the states", "program": "our DFT code", "known_error": "In our tests on 61 crystals, our DFT code and VASP agreed within 0.05 eV on a centre and 1 point on a share nine times in ten, but another choice of orbitals often changes a share by 10 to 60% of itself, and typically moves a centre by 0.1 eV, or by 0.3 for an early metal's d and 0.7 for a metal's p."}, "notes": ["Our DFT code projects the states on free atoms' orbitals, made orthogonal by Löwdin's method, and our own script averages over energy, so counts and shares are approximate.", "A shell's centre is the mean energy of the middle 80% of its filled states, over all its element's atoms, and its marks are the means around their 10% and 90% points. Its count includes its share of the bonds, so a formally empty shell has one too.", "Energies are from the Fermi level, and states are counted down to −12 eV, or −17 for Ta 5d and S 3p. A shell may have gaps between its marks, so its centre is a mean and needn't be a level. Weight in a distant band can pull a mark far out, and the centre too.", "Densities of states are of both spins, and are converged to about 5%, except beside narrow peaks and in dips. Those at the Fermi level are averaged over about 0.1 eV, so beside a steep edge they take in its tail.", "The rest of the states lies in shells that aren't named, such as most elements' outer s, or in no orbital, as between the atoms. Most metals' empty p shells aren't projected on, so their neighbours' counts and shares take in part of that weight.", "These states are calculated without spin–orbit coupling, which would split Pt 5d and Ta 5d."], "caution": "The crystal's structure or ground state is in some doubt; see the notes after the results.", "values": {"filled_shells": {"Pt 5d": {"electrons_per_atom": 8.4, "centre_eV": -4.32, "lower_mark_eV": -6.5, "upper_mark_eV": -1.7}, "Ta 5d": {"electrons_per_atom": 3.6, "centre_eV": null, "lower_mark_eV": null, "upper_mark_eV": -1.6}, "S 3p": {"electrons_per_atom": 4.4, "centre_eV": -3.64, "lower_mark_eV": -6.3, "upper_mark_eV": -1.2}}, "states_at_the_fermi_level_per_eV_per_atom": 0.083, "mean_states_per_eV_per_atom_in_ranges_from_the_fermi_level": {"−1.5 to 0 eV": 0.38, "−0.3 to 0 eV": 0.072, "0 to 0.3 eV": 0.072, "0 to 1.5 eV": 0.25}, "shares_at_the_fermi_level_percent": {"S 3p": 44, "Ta 5d": 42, "Pt 5d": 6, "the rest": 8}, "states_at_the_fermi_level_per_eV_per_atom_of_its_element": {"Pt 5d": 0.046, "Ta 5d": 0.18, "S 3p": 0.052}}, "structure": {"cell": {"a": 13.454, "b": 3.42, "c": 18.139, "beta": 109.27}, "sites": [["Pt", "4i", 0.1899, 0, 0.2128], ["Ta", "4i", 0.2654, 0, 0.9088], ["Ta", "4i", 0.3427, 0, 0.5989], ["S", "4i", 0.0297, 0, 0.4159], ["S", "4i", 0.0699, 0, 0.3004], ["S", "4i", 0.1425, 0, 0.9925], ["S", "4i", 0.2341, 0, 0.6961], ["S", "4i", 0.301, 0, 0.4493], ["S", "4i", 0.3514, 0, 0.167], ["S", "4i", 0.416, 0, 0.8682]], "relaxed_in": "r²SCAN+rVV10", "starting_structure": "a guess, made by putting other elements into another crystal's structure, and relaxing or resizing it with learned potentials"}, "ground_state": {"method": "r²SCAN+rVV10", "program": "our DFT code", "energy_above_hull_meV_per_atom": 37, "magnetic_order": "none"}, "notes_on_the_results": {"notes": ["Part of Ta 5d lies far down, among the s bands, which pull its lower mark down to −11.3 eV, and can pull its centre too, which comes out at −4.44 eV, so neither is given as a value.", "Within 1.5 eV of the Fermi level the density of states, per eV and atom and averaged over about 0.1 eV, is highest (0.83) at the upper end of that range. Within 1.5 eV of the Fermi level it is lowest (0.067) at −0.15 eV.", "The remaining notes are on the crystal's structure and ground state.", "The crystal's relaxation moved far from the starting structure.", "The ground state's bands, in r²SCAN+rVV10, touch or overlap only slightly, and that functional can close a real gap."]}, "run_times": {"this_property": ["Our DFT code, r²SCAN+rVV10 single point with density of states (20 atoms, 11×11×11 k-mesh, 20×20×20 k-mesh for the density of states): 9.0 min on 16 vCPUs (AMD EPYC)."]}}